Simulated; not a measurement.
{"property": "migration barrier, by several methods", "host": "InGaAs2", "host_structure": "ordered zinc-blende", "defect": "interstitial Sn", "charge": 2, "unpaired_electrons": 0, "definition": "The highest point of the lowest path that was found on which the guest can travel without end in at least one direction, counted from the defect's lowest form (a form is a relaxed local minimum), at a fixed charge and spin. As for diffusion in equilibrium, the path needn't pass through that form, though a guest that starts there has to get out of it first. The guest may take a host atom's site while that atom stays beside it (within 3.3 Å for the lowest form, unless the path has a lower one, and about 4.7 Å on the way, or 0.3 Å more in the larger cell). It leaves out the energy to form the defect, and any trapping at others. That path is r²SCAN's, for travel within the (0 0 1) plane. A rough first look in r²SCAN tried the charges +4, +2 and 0. This one was taken as the lowest of those over part of the gap. It needn't be the stable one at a given Fermi level.", "in_every_method": "The structures are r²SCAN's, in fixed supercells on the host's r²SCAN lattice, and the other methods' values are at those. A method shares the doubts of those that it builds on. There is no zero-point, thermal or spin–orbit term, and the two functionals have no added dispersion term. The values are for supercells with no spin polarisation, and a state with opposite moments on two parts of the defect can be lower. A charged cell has a uniform background, and no correction, which would nearly cancel in a barrier.", "check_against_measurements": "The measured barriers were of guests and vacancies, mostly in silicon, all under 2.1 eV, and none of a halogen. RPA+ and CCSD(T) came no nearer than r²SCAN. The search can miss a lower form or path, which no later method would mend, and a measured barrier can include trapping or be along a harder direction.", "methods": [{"method": "r²SCAN", "program": "dft", "how": "Plane-wave PAW DFT, on the host's r²SCAN lattice, with the supercell fixed and all atoms free. Forms were relaxed from many starts and joined by climbing-image elastic bands, in r²SCAN at 420 eV, in 64 sites with 2×2×2 k-points. The search then went on from its low forms and hops in 144 sites with one mean-value k-point. In all it took 165 relaxations and 118 bands in r²SCAN. r²SCAN's barrier is from single points on the deciding structures, at 520 eV with 2×2×2 k-points. Those runs were made earlier, and aren't among the times below.", "known_error": "It missed 20 measured barriers in covalent semiconductors by 0.11 eV on average (at worst 0.75 too low).", "doubts": ["Some of these results are doubtful; see the notes after them."], "barrier_eV": 0.89, "notes_on_the_results": {"doubts": ["In r²SCAN a form with the displaced host atom further from the guest, or the host further rearranged, lies up to 0.1 eV below the lowest compact form. It isn't the zero here, so the barrier may be too low by that much, or the defect may break up before it travels."]}}, {"method": "HSE06", "program": "dft", "how": "r²SCAN's value, plus the change from r²SCAN to HSE06 in self-consistent single points, in 64 sites at 520 eV with 2×2×2 k-points.", "known_error": "It missed 20 measured barriers in covalent semiconductors by 0.14 eV on average (at worst 0.76 too low).", "barrier_eV": 0.94}, {"method": "RPA+ on r²SCAN's orbitals", "program": "dft", "how": "r²SCAN's value, plus the change from r²SCAN to exact exchange with random-phase correlation and a local short-range correction, evaluated once on r²SCAN's orbitals. That is for the whole cell of 64 sites at 500 eV, without the cores' correlation, at the one k-point (½, ½, 0).", "known_error": "It missed 19 measured barriers in covalent semiconductors by 0.11 eV on average (at worst 0.78 too low). Another k-point moved its change by up to 0.24 eV in a test with a small gap, and by 0.03 or less in four others.", "barrier_eV": 0.84, "each_run_with_its_scf": ["45.9 minutes on 32 vCPUs, with 28 GiB", "37.0 minutes on 32 vCPUs, with 27 GiB"]}, {"method": "RPA+ on HSE06's orbitals", "program": "dft", "how": "HSE06's value, plus the change from HSE06 to exact exchange with random-phase correlation and a local short-range correction, evaluated once on HSE06's orbitals. That is for the whole cell of 64 sites at 500 eV, without the cores' correlation, at the one k-point (½, ½, 0).", "known_error": "It missed 20 measured barriers in covalent semiconductors by 0.11 eV on average (at worst 0.77 too low). Other k-points moved its change by up to 0.05 eV in five hops in Si and Ge.", "doubts": ["Some of these results are doubtful; see the notes after them."], "barrier_eV": 0.85, "each_run_with_its_scf": ["65.6 minutes on 60 vCPUs, with 49 GiB", "47.0 minutes on 60 vCPUs, with 49 GiB"], "notes_on_the_results": {"doubts": ["The program warned of gap_may_close, as given below."]}}, {"method": "CCSD(T) embedded in RPA+", "program": "dft", "how": "The value in RPA+ on HSE06's orbitals, plus the change when coupled cluster with singles, doubles and perturbative triples replaces it for a region around the defect, in the same cell and at the same k-point. It keeps about 8 to 11 virtual natural orbitals for each occupied one, with an MP2 correction for more. The rest of the crystal stays in RPA+.", "known_error": "It missed 20 measured barriers in covalent semiconductors by 0.11 eV on average (at worst 0.73 too low). A larger region or more virtual orbitals moved it by up to 0.03 eV in five simple closed-shell hops.", "why_null": "It wasn't run, since a region of whole shells, with all the nearest neighbours of the atoms that change, would have over about 48 occupied orbitals, the limit that was set for these machines' memory.", "barrier_eV": null}], "warnings_in_those_runs": {"gap_may_close": "In an SCF for embedding: The band gap may be spurious or overestimated because this calculation uses exact exchange with too few k-points."}, "structures": {"about": "r²SCAN's places in the smaller cell, in Å, of the atoms near the change, at the minimum and then at the saddle, where like atoms are paired by nearness. The saddle needn't lie beside the minimum, so the arrows needn't show a single hop, and an atom's periodic image may be nearer to the guest than the place that is shown.", "unit_cell_ang": [[4.153, 0.0, 0.0], [0.0, 4.153, 0.0], [0.0, 0.0, 5.924]], "supercell_ang": [[0.0, 0.0, 11.847], [8.305, 8.305, 5.924], [-8.305, 8.305, -5.924]], "atoms": ["Sn 0.00 0.00 0.00 → 1.11 1.26 1.03", "Ga 0.02 -2.35 -1.59 → 0.10 -0.69 -0.48", "As 0.00 2.19 1.44 → 0.03 3.21 2.18", "As 0.00 -2.27 1.43 → 0.00 -2.33 1.31", "As -2.22 -0.06 -1.50 → -2.06 -0.08 -1.43", "As 2.22 -0.06 -1.50 → 2.21 -0.26 -1.67", "Ga 0.00 4.14 -0.09 → 0.01 4.35 -0.07", "In -2.13 2.02 2.96 → -2.19 2.05 3.00", "In 2.14 2.02 2.97 → 2.39 2.25 3.48", "Ga 0.00 -4.43 0.06 → -0.01 -4.33 -0.10", "In 2.28 -2.16 -3.18 → 2.14 -2.35 -3.21", "In -2.27 -2.16 -3.17 → -2.09 -2.17 -3.04", "As 2.10 -4.24 -1.42 → 2.08 -4.26 -1.43", "As -2.10 -4.24 -1.42 → -2.10 -4.23 -1.43", "As 4.15 2.01 1.32 → 3.95 1.96 1.24", "As 0.00 -2.15 -4.62 → -0.02 -2.15 -4.65", "As 0.00 6.17 1.30 → -0.01 6.37 1.30"]}, "run_times": ["r²SCAN single point, in the DFT code, 2 runs (65 atoms): 32 to 33 s each on 16 vCPUs (AMD EPYC).", "HSE06 single point, in the DFT code, 2 runs (65 atoms): 192 to 207 s each on 16 vCPUs (AMD EPYC).", "RPA+ single point on r²SCAN's orbitals, in the DFT code, 2 runs (65 atoms): 2,223 to 2,756 s each on 32 vCPUs (AMD EPYC, Intel Xeon).", "RPA+ single point on HSE06's orbitals, in the DFT code, with no result, 2 runs (65 atoms): 1,195 to 1,255 s each on 32 vCPUs (AMD EPYC).", "RPA+ single point on HSE06's orbitals, in the DFT code, 2 runs (65 atoms): 2,822 to 3,940 s each on 60 vCPUs (Intel Xeon)."]}